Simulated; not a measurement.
{"material": "P4₂/nmc Zn₃P₂(001) on Pnma Ba₅P₄(001)", "family": "junctions of semiconductors and insulators", "design": {"substrate": "Ba5P4", "film": "Zn3P2", "fit": 1}, "method": "Our DFT code. r²SCAN+rVV10 with PAW at 480 eV and a dipole correction, on two stoichiometric slabs that meet at one interface, in vacuum. A metal's slab is about 12 Å thick, and another's about 18 to 22 Å, or less in the densest crystals. The learned potential PET-MAD, with D3, thins the strained film, relaxes each slab's far face, and searches the placings of a few stored endings. It moves a magnetic metal, and some other magnets, only as a whole, and those thin as a usual metal does. For up to three pairs of endings, DFT then relaxes up to 6 Å on each side of the interface, with the rest of the film rigid, and the same atoms of each slab alone. The values are those of the pair with the highest work of separation less the cost of its two cuts, which is the potential's less what the bare slabs gain in DFT. Band edges are the unstrained bulk crystals' in HSE06, plus spin–orbit shifts from r²SCAN in VASP where an element is as heavy as Cu (in a magnet, only with Se, Br, Te or I). They are lined up by the atoms' potentials in each slab's middle, and followed to the interface along any field there. Where a metal's carriers enter r²SCAN's own bands, they are read just behind the relaxed atoms. The crystals were relaxed once beforehand in VASP's r²SCAN+rVV10, and PET-MAD ranked their faces.", "check_against_measurements": {"summary": "The valence offsets were compared with published measurements on 103 pairs, whatever face was measured, and the conduction offsets on 40, many of them derived from measured gaps. They were 0.91 and 0.93 eV off (root mean square). Half of the valence offsets were within 0.38 eV, but 19 missed by over 1 eV, and the worst by 3.9 eV. Sorted afterwards, those with a face that is said to be made neutral by a partly filled plane, or with a warning of a field, did no better than predicting no change, and those with a gap of over 6 eV were about 1.2 eV off. The work and the dipole are unchecked. About a fifth of the library was added after this comparison: most of its magnets, ordered alloys and semimetals, every crystal of over 24 atoms, and those with Pr, Nd or a noble gas.", "properties": {"valence offset": {"bar": "missed, with a mean error in a change of 0.92 eV, against a bar of 0.35 and 1.76 for predicting no change", "least_change_taken_as_resolved": "0.95 eV"}, "conduction offset": {"bar": "missed, with a mean error in a change of 0.70 eV, against a bar of 0.35 and 1.42 for predicting no change", "least_change_taken_as_resolved": "0.95 eV"}}}, "no_result": "The band edges of bulk Ba₅P₄ couldn't be calculated, so no DFT was run on the interface. The electrons did not reach self-consistency.", "run_times": ["r²SCAN+rVV10 potentials and edges of a bulk crystal in our DFT code, 2 runs (36 to 40 atoms): 21 to 35 s each on 16 vCPUs (AMD EPYC, Intel Xeon).", "HSE06 band edges of a bulk crystal in our DFT code, 2 runs (36 to 40 atoms): 12 to 22 s each on 60 vCPUs (AMD EPYC).", "structure search with the learned potential PET-MAD and D3 (268 atoms): 994 s on 16 vCPUs (AMD EPYC)."]}